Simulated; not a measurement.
{"formula": "Ti4Mn3Cu", "space_group": "P4/mmm", "property": "orbital make-up of the electronic states", "method": {"name": "r²SCAN, with Löwdin's projections of the states", "program": "our DFT code", "known_error": "In our tests on 61 crystals, our DFT code and VASP agreed within 0.05 eV on a centre and 1 point on a share nine times in ten, but another choice of orbitals often changes a share by 10 to 60% of itself, and typically moves a centre by 0.1 eV, or by 0.3 for an early metal's d and 0.7 for a metal's p."}, "notes": ["Our DFT code projects the states on free atoms' orbitals, made orthogonal by Löwdin's method, and our own script averages over energy, so counts and shares are approximate.", "A shell's centre is the mean energy of the middle 80% of its filled states, over all its element's atoms, and its marks are the means around their 10% and 90% points. Its count includes its share of the bonds, so a formally empty shell has one too.", "Energies are from the Fermi level, and states are counted down to −12 eV, or −17 for Ti 3d. A shell may have gaps between its marks, so its centre is a mean and needn't be a level. Weight in a distant band can pull a mark far out, and the centre too.", "Densities of states are of both spins, and are converged to about 5%, except beside narrow peaks and in dips. Those at the Fermi level are averaged over about 0.1 eV, so beside a steep edge they take in its tail.", "The rest of the states lies in shells that aren't named, such as most elements' outer s, or in no orbital, as between the atoms. Most metals' empty p shells aren't projected on, so their neighbours' counts and shares take in part of that weight.", "The remaining notes are on the crystal's structure and ground state.", "r²SCAN can give a metal moments that are too large, or that the real one lacks, and can choose the wrong order."], "caution": "The crystal's structure or ground state is in some doubt; see the notes after the results.", "structure": {"cell": {"a": 3.009, "c": 12.181}, "sites": [["Ti", "2g", 0, 0, 0.134], ["Ti", "2g", 0, 0, 0.3671], ["Mn", "1c", 0.5, 0.5, 0], ["Mn", "2h", 0.5, 0.5, 0.2538], ["Cu", "1d", 0.5, 0.5, 0.5]], "relaxed_in": "r²SCAN", "starting_structure": "a guess, made by putting other elements into another crystal's structure, and relaxing or resizing it with learned potentials"}, "values": {"filled_shells": {"Ti 3d": {"electrons_per_atom": 3.0, "centre_eV": -1.81, "lower_mark_eV": -3.7, "upper_mark_eV": -0.4}, "Mn 3d": {"electrons_per_atom": 6.0, "centre_eV": -1.76, "lower_mark_eV": -3.1, "upper_mark_eV": -0.6}, "Cu 3d": {"electrons_per_atom": 9.6, "centre_eV": -3.6, "lower_mark_eV": -4.2, "upper_mark_eV": -2.6}}, "states_at_the_fermi_level_per_eV_per_atom": 0.84, "mean_states_per_eV_per_atom_in_ranges_from_the_fermi_level": {"−1.5 to 0 eV": 1.26, "−0.3 to 0 eV": 0.95, "0 to 0.3 eV": 0.74, "0 to 1.5 eV": 0.79}, "shares_at_the_fermi_level_percent": {"Ti 3d": 44, "Mn 3d": 33, "Cu 3d": 4, "the rest": 20}, "states_at_the_fermi_level_per_eV_per_atom_of_its_element": {"Ti 3d": 0.73, "Mn 3d": 0.73, "Cu 3d": 0.24}}, "ground_state": {"method": "r²SCAN", "program": "our DFT code", "energy_above_hull_meV_per_atom": 9, "magnetic_order": "ferrimagnetic", "kind_of_order_is_decided_in_this_method": false}, "notes_on_the_results": {"notes": ["Within 1.5 eV of the Fermi level the density of states, per eV and atom and averaged over about 0.1 eV, is highest (1.81) at −1.40 eV. Within 1.5 eV of the Fermi level it is lowest (0.58) at +0.50 eV.", "The remaining notes are on the crystal's structure and ground state.", "The magnetic order is undecided, since the lowest states are too close to rank with confidence."]}, "run_times": {"this_property": ["Our DFT code, r²SCAN single point with density of states (8 atoms, 432 k-points, 2,904-point k-mesh for the density of states, spin-polarised): 44 s on 16 vCPUs (AMD EPYC)."]}}